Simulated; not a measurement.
{"material": "Pa-3 MgTe₂(100) on Ia-3 In₂O₃(100)", "family": "junctions of semiconductors and insulators", "design": {"substrate": "In2O3", "film": "MgTe2", "fit": 1}, "method": "One abrupt interface between two stoichiometric slabs in vacuum, at 0 K, with the film strained to the substrate. Indices are on the axes of each space group's standard setting. Each crystal was relaxed beforehand in r²SCAN+rVV10 in VASP. The learned potential PET-MAD ranked its faces and endings, and with D3 chose the arrangement, and but for magnetic metals and some other magnets set the film's thinning and inner displacements and each slab's far face, which DFT holds as they are. r²SCAN+rVV10 in our DFT code (PAW, 480 eV, dipole correction) relaxed up to 6 Å on each side of the interface, and the same atoms of each slab alone, for up to three pairs of endings. The values are those of the pair with the highest work of separation less the cost of its two cuts, which is the potential's less what the bare slabs gain in DFT. That pair's bare substrate is then looked up in a table, made once beforehand, of the slabs that this library's calculations relaxed for the same cut of that face. The lowest in the same cell and on the same k-mesh is taken, unless one on another mesh, or in a smaller cell that tiles this one, is clearly lower. Any with more paired anions is passed over. The table's slab is run as it stands, in this cell and on this k-mesh, and here it's 0.41 J/m² lower than the search's own. So the work of separation, the substrate's bare levels and the dipole are that slab's. The bare film is the search's own, and may not be its lowest. The field that carries the joined cell's band edges to the interface is still fitted with the search's own slab. Band edges are those of the unstrained bulk crystals in HSE06, plus any spin–orbit shift, lined up by the atoms' potentials in each slab's middle, and followed to the interface along any field there. The spin–orbit shifts of In₂O₃ and MgTe₂ are from r²SCAN in VASP.", "check_against_measurements": {"summary": "The valence offsets were compared with published measurements on 103 pairs, whatever face was measured, and the conduction offsets on 40, many of them derived from measured gaps. They were 0.91 and 0.93 eV off (root mean square). Half of the valence offsets were within 0.38 eV, but 19 missed by over 1 eV, and the worst by 3.9 eV. Sorted afterwards, those with a face that is said to be made neutral by a partly filled plane, or with a warning of a field, did no better than predicting no change, and those with a gap of over 6 eV were about 1.2 eV off. The work and the dipole are unchecked. About a fifth of the library was added after this comparison: most of its magnets, ordered alloys and semimetals, every crystal of over 24 atoms, and those with Pr, Nd or a noble gas.", "properties": {"valence offset": {"bar": "missed, with a mean error in a change of 0.92 eV, against a bar of 0.35 and 1.76 for predicting no change", "least_change_taken_as_resolved": "0.95 eV"}, "conduction offset": {"bar": "missed, with a mean error in a change of 0.70 eV, against a bar of 0.35 and 1.42 for predicting no change", "least_change_taken_as_resolved": "0.95 eV"}}}, "warnings": ["Only those faces of In₂O₃ that have small cells were tried, so it may have one of lower energy.", "Nothing tests how far the two crystals would react in time, or whether this interface could be grown. Other faces, endings or oxygen contents can give very different values."], "caution": "Some of these results are doubtful; see the notes after them.", "substrate": {"formula": "In2O3", "space_group": "Ia-3", "lattice_lengths_A": [10.15, 10.15, 10.15], "face": "(100)", "cells_in_the_ending": 1, "outer_planes_before_relaxing": "O, In₂ at 1.2 Å, In₂ at 1.5 Å, O₇ at 2.4 Å (the cut goes through a plane of O₈, and leaves it partly filled, with O)", "on_the_relaxed_bare_face": "each element's outermost atom lies at a depth of 0.0 Å for O and 1.2 Å for In", "hse06_gap_eV": 2.6, "r2scan_rvv10_gap_without_spin_orbit_coupling_eV": 1.61, "spin_orbit_coupling_included": true, "bare_ionisation_energy_eV": 8.24, "bare_electron_affinity_eV": 5.64}, "film": {"formula": "MgTe2", "space_group": "Pa-3", "lattice_lengths_A": [7.043, 7.043, 7.043], "face": "(100)", "cells_in_the_ending": 1, "outer_planes_before_relaxing": "Te₂, Mg₂ at 0.8 Å, Te₂ at 1.6 Å", "on_the_relaxed_bare_face": "each element's outermost atom lies at a depth of 0.0 Å for Te and 1.0 Å for Mg", "note": "The lattice lengths are the unstrained crystal's, and the bare levels the strained film's.", "hse06_gap_eV": 1.74, "r2scan_rvv10_gap_without_spin_orbit_coupling_eV": 1.33, "spin_orbit_coupling_included": true, "bare_ionisation_energy_eV": 5.54, "bare_electron_affinity_eV": 3.8}, "fit": "2 cells of MgTe₂(100) on 1 of In₂O₃(100), with [01-1] along [001], in 103.0 Å² and 244 atoms; the film is strained by +1.9% and +1.9% in the plane and −1.1% along its normal", "values": {"valence_offset_eV": 2.29, "conduction_offset_eV": 1.43, "work_of_separation_J_per_m2": 1.12, "shortest_distance_across_A": 1.88, "interface_dipole_eV": -0.41, "alignment": "staggered (type II), with the lower conduction edge in In₂O₃ and the higher valence edge in MgTe₂"}, "standard_errors": {"valence_offset_eV": 0.2, "conduction_offset_eV": 0.2, "interface_dipole_eV": 0.2}, "definitions": {"valence_offset_eV": "The film's valence edge less the substrate's.", "conduction_offset_eV": "The film's conduction edge less the substrate's.", "work_of_separation_J_per_m2": "The energy to part the interface into two relaxed slabs, with the film still strained.", "shortest_distance_across_A": "The shortest distance between an atom of the substrate and one of the film.", "interface_dipole_eV": "How far joining raises the film's levels against the substrate's, from where a common vacuum level puts them.", "standard_errors": "Rough allowances for tied endings, a field in a slab, charge in r²SCAN's bands or a semimetal's gap on the k-mesh. They aren't statistical, and leave out the method's own error."}, "search": ["the learned potential PET-MAD, with D3's dispersion, relaxed 48 placings of 2 pairs of endings, and has a work of separation of 1.52 J/m² for this one, against its own bare slabs", "In₂O₃ ends, before relaxing and in one cell of its face, in O, In₂ at 1.2 Å, In₂ at 1.5 Å, O₇ at 2.4 Å (the cut goes through a plane of O₈, and leaves it partly filled, with O)", "MgTe₂ ends, before relaxing and in one cell of its face, in Te₂, Mg₂ at 0.8 Å, Te₂ at 1.6 Å"], "other_endings": ["with In₂O₃ ending in O₂, In₂ at 1.2 Å, In₂ at 1.5 Å, O₆ at 2.3 Å (the cut goes through a plane of O₈, and leaves it partly filled, with O₂), the search's own cells rank 0.29 J/m² behind in the same DFT, and that pair was taken no further"], "bonding": "shortest distance across 1.88 Å (Mg–O, the film's atom first); contacts within 1.17 times their covalent radii and 0.7 Å of both atoms' shortest: Mg–O 3.9 per nm² at 1.88–1.99 Å, Te–O 1.0 per nm² at 2.05 Å, Te–In 3.9 per nm² at 2.82–3.09 Å", "structure": {"cell_A": [[10.15, 0.0, 0.0], [0.0, 10.15, 0.0], [0.0, 0.0, 60.48]], "symbols": "O In In In In O O O O O O O O O O O In In In In In In In In O O O O O O O O O O O O In In In In In In In In O O O O O O O O O O O O In In In In In In In In O O O O O O O O O O O O In In In In In In In In O O O O O O O O O O O O In In In In In In In In O O O O O O O O O O O O In In In In In In In In O O O O O O O O O O O O In In In In In In In In O O O O O O O O O O O In In In In O Te Te Mg Mg Te Te Te Te Mg Mg Te Te Te Te Mg Mg Te Te Te Te Mg Mg Te Te Te Te Mg Mg Te Te Te Te Mg Mg Te Te Te Te Mg Mg Te Te Te Te Mg Mg Te Te Te Te Mg Mg Te Te Te Te Mg Mg Te Te Te Te Mg Mg Te Te Te Te Mg Mg Te Te Te Te Mg Mg Te Te Te Te Mg Mg Te Te", "substrate_atoms": 160, "positions_from_the_learned_potential_A": [[9.06, 6.18, 7.72], [4.91, 7.55, 9.25], [9.81, 7.58, 8.93], [2.46, 0.05, 9.46], [8.01, 5.12, 9.14], [1.59, 8.31, 9.37], [9.25, 3.57, 9.93], [6.76, 7.0, 9.48], [3.76, 1.6, 9.82], [3.71, 6.11, 10.03], [8.89, 9.05, 10.02], [6.85, 0.97, 10.02], [6.5, 4.15, 10.21], [1.1, 1.17, 10.47], [9.12, 6.37, 10.6], [4.01, 9.01, 10.33], [7.69, 7.78, 11.32], [7.72, 2.53, 11.05], [2.57, 2.4, 11.39], [2.56, 7.49, 11.27], [5.23, 0.53, 11.16], [10.04, 4.73, 11.47], [10.08, 9.92, 11.44], [5.19, 5.23, 11.36], [9.01, 1.28, 12.33], [3.97, 3.8, 12.26], [6.16, 8.99, 12.24], [1.17, 6.22, 12.28], [3.58, 1.02, 12.64], [1.59, 8.98, 12.53], [6.66, 6.25, 12.58], [8.54, 3.94, 12.7], [3.91, 6.59, 12.73], [6.3, 1.67, 12.7], [8.94, 8.68, 12.86], [1.24, 3.5, 12.63], [2.58, 5.07, 13.51], [7.54, 0.09, 13.5], [9.78, 2.54, 13.86], [0.34, 7.61, 13.84], [5.43, 7.64, 13.81], [4.77, 2.49, 13.86], [7.59, 5.09, 14.18], [2.55, 10.12, 14.17], [6.28, 3.51, 14.94], [3.87, 8.58, 14.94], [1.2, 1.57, 14.94], [8.95, 6.64, 14.94], [6.64, 9.04, 15.03], [8.58, 1.11, 15.03], [3.51, 3.96, 15.03], [1.57, 6.19, 15.03], [1.11, 8.95, 15.4], [6.19, 6.28, 15.4], [3.96, 1.2, 15.4], [9.04, 3.87, 15.4], [2.54, 2.54, 16.37], [2.54, 7.61, 16.37], [7.61, 7.61, 16.37], [7.61, 2.54, 16.37], [0.0, 5.42, 16.37], [5.08, 9.81, 16.37], [5.08, 4.73, 16.37], [0.0, 0.34, 16.37], [3.96, 6.28, 17.34], [9.04, 8.95, 17.34], [1.11, 3.87, 17.34], [6.19, 1.2, 17.34], [8.58, 6.19, 17.7], [6.64, 3.96, 17.7], [1.57, 1.11, 17.7], [3.51, 9.04, 17.7], [8.95, 1.57, 17.79], [1.2, 6.64, 17.79], [3.87, 3.51, 17.79], [6.28, 8.58, 17.79], [7.61, 0.0, 18.56], [2.54, 5.08, 18.56], [4.73, 7.61, 18.9], [5.42, 2.54, 18.9], [0.34, 2.54, 18.9], [9.81, 7.61, 18.9], [2.54, 0.0, 19.24], [7.61, 5.08, 19.24], [1.2, 8.58, 20.01], [8.95, 3.51, 20.01], [6.28, 6.64, 20.01], [3.87, 1.57, 20.01], [1.57, 3.96, 20.1], [3.51, 6.19, 20.1], [8.58, 9.04, 20.1], [6.64, 1.11, 20.1], [6.19, 3.87, 20.47], [1.11, 1.2, 20.47], [9.04, 6.28, 20.47], [3.96, 8.95, 20.47], [7.61, 7.61, 21.44], [7.61, 2.54, 21.44], [2.54, 2.54, 21.44], [2.54, 7.61, 21.44], [5.08, 0.34, 21.44], [0.0, 4.73, 21.44], [0.0, 9.81, 21.44], [5.08, 5.42, 21.44], [9.04, 1.2, 22.41], [3.96, 3.87, 22.41], [6.19, 8.95, 22.41], [1.11, 6.28, 22.41], [3.51, 1.11, 22.78], [1.57, 9.04, 22.78], [6.64, 6.19, 22.78], [8.58, 3.96, 22.78], [3.87, 6.64, 22.87], [6.28, 1.57, 22.87], [8.95, 8.58, 22.87], [1.2, 3.51, 22.87], [2.54, 5.07, 23.61], [7.6, 0.0, 23.62], [9.79, 2.55, 23.94], [0.34, 7.62, 23.96], [5.42, 7.6, 23.97], [4.74, 2.54, 23.94], [7.6, 5.09, 24.32], [2.57, 10.12, 24.28], [6.26, 3.53, 25.08], [3.89, 8.56, 25.09], [1.19, 1.51, 24.93], [8.93, 6.71, 25.3], [6.65, 9.04, 25.24], [8.56, 1.12, 25.19], [3.51, 3.93, 25.12], [1.53, 6.2, 25.12], [1.12, 8.93, 25.54], [6.22, 6.29, 25.61], [4.03, 1.17, 25.51], [9.0, 3.92, 25.53], [2.51, 2.48, 26.34], [2.54, 7.6, 26.5], [7.57, 7.68, 26.61], [7.57, 2.57, 26.48], [0.05, 5.43, 26.45], [5.07, 9.76, 26.51], [5.03, 4.71, 26.5], [0.03, 0.35, 26.43], [3.76, 6.13, 27.3], [9.12, 8.98, 27.62], [1.14, 3.91, 27.27], [6.24, 1.1, 27.53], [6.46, 3.77, 27.9], [1.54, 1.14, 27.65], [3.52, 9.06, 27.8], [8.95, 1.73, 27.88], [1.08, 6.72, 27.95], [3.74, 3.39, 27.86], [6.47, 8.6, 28.19], [7.78, 0.12, 28.68], [2.48, 5.08, 28.56], [5.1, 2.31, 28.89], [0.49, 2.55, 28.84], [1.38, 4.01, 29.99], [7.82, 1.0, 52.76], [3.97, 2.23, 52.76], [6.64, 8.67, 51.72], [6.45, 3.4, 51.72], [5.12, 6.07, 51.29], [9.05, 4.93, 51.3], [6.59, 2.28, 49.15], [2.69, 3.46, 49.15], [9.11, 5.96, 48.48], [4.09, 6.02, 48.48], [6.58, 4.62, 47.67], [0.36, 3.47, 47.67], [7.97, 0.94, 45.75], [4.04, 2.08, 45.75], [6.57, 8.55, 44.97], [6.57, 3.48, 44.96], [5.18, 6.01, 44.18], [9.11, 4.86, 44.18], [6.58, 2.33, 42.26], [2.64, 3.47, 42.27], [9.12, 6.01, 41.48], [4.04, 6.0, 41.48], [6.58, 4.62, 40.7], [0.36, 3.47, 40.7], [7.97, 0.94, 38.78], [4.04, 2.08, 38.78], [6.57, 8.55, 38.0], [6.57, 3.48, 38.0], [5.18, 6.01, 37.22], [9.11, 4.86, 37.21], [6.58, 2.33, 35.3], [2.64, 3.47, 35.3], [9.18, 6.07, 34.62], [4.05, 6.1, 34.56], [6.67, 4.74, 33.89], [0.28, 3.47, 33.81], [8.13, 1.1, 31.31], [4.41, 2.22, 31.76], [6.16, 7.98, 30.0], [6.85, 3.75, 31.3], [4.79, 5.73, 30.41], [7.94, 5.23, 29.08], [2.75, 6.08, 52.76], [9.04, 7.3, 52.76], [1.57, 3.6, 51.72], [1.37, 8.48, 51.72], [0.05, 0.99, 51.29], [3.98, 10.0, 51.3], [1.52, 7.36, 49.15], [7.76, 8.54, 49.15], [4.03, 0.88, 48.48], [9.17, 0.94, 48.48], [1.5, 9.69, 47.67], [5.43, 8.54, 47.67], [2.89, 6.01, 45.75], [9.11, 7.15, 45.75], [1.5, 3.48, 44.97], [1.5, 8.55, 44.96], [0.11, 0.93, 44.18], [4.03, 9.94, 44.18], [1.5, 7.4, 42.26], [7.72, 8.54, 42.27], [4.04, 0.93, 41.48], [9.11, 0.93, 41.48], [1.5, 9.69, 40.7], [5.43, 8.54, 40.7], [2.89, 6.01, 38.78], [9.11, 7.15, 38.78], [1.5, 3.48, 38.0], [1.5, 8.55, 38.0], [0.11, 0.93, 37.22], [4.03, 9.94, 37.21], [1.5, 7.4, 35.3], [7.72, 8.54, 35.3], [4.03, 0.81, 34.45], [9.12, 0.85, 34.55], [1.41, 9.67, 33.63], [5.46, 8.49, 33.64], [2.75, 6.55, 32.09], [8.72, 7.19, 31.07], [2.11, 3.86, 31.72], [0.13, 8.06, 28.94], [0.99, 0.31, 30.57], [3.73, 9.92, 29.61]], "relaxed_positions_A": [[9.06, 6.18, 7.72], [4.91, 7.55, 9.25], [9.81, 7.58, 8.93], [2.46, 0.05, 9.46], [8.01, 5.12, 9.14], [1.59, 8.31, 9.37], [9.25, 3.57, 9.93], [6.76, 7.0, 9.48], [3.76, 1.6, 9.82], [3.71, 6.11, 10.03], [8.89, 9.05, 10.02], [6.85, 0.97, 10.02], [6.5, 4.15, 10.21], [1.1, 1.17, 10.47], [9.12, 6.37, 10.6], [4.01, 9.01, 10.33], [7.69, 7.78, 11.32], [7.72, 2.53, 11.05], [2.57, 2.4, 11.39], [2.56, 7.49, 11.27], [5.23, 0.53, 11.16], [10.04, 4.73, 11.47], [10.08, 9.92, 11.44], [5.19, 5.23, 11.36], [9.01, 1.28, 12.33], [3.97, 3.8, 12.26], [6.16, 8.99, 12.24], [1.17, 6.22, 12.28], [3.58, 1.02, 12.64], [1.59, 8.98, 12.53], [6.66, 6.25, 12.58], [8.54, 3.94, 12.7], [3.91, 6.59, 12.73], [6.3, 1.67, 12.7], [8.94, 8.68, 12.86], [1.24, 3.5, 12.63], [2.58, 5.07, 13.51], [7.54, 0.09, 13.5], [9.78, 2.54, 13.86], [0.34, 7.61, 13.84], [5.43, 7.64, 13.81], [4.77, 2.49, 13.86], [7.59, 5.09, 14.18], [2.55, 10.12, 14.17], [6.28, 3.51, 14.94], [3.87, 8.58, 14.94], [1.2, 1.57, 14.94], [8.95, 6.64, 14.94], [6.64, 9.04, 15.03], [8.58, 1.11, 15.03], [3.51, 3.96, 15.03], [1.57, 6.19, 15.03], [1.11, 8.95, 15.4], [6.19, 6.28, 15.4], [3.96, 1.2, 15.4], [9.04, 3.87, 15.4], [2.54, 2.54, 16.37], [2.54, 7.61, 16.37], [7.61, 7.61, 16.37], [7.61, 2.54, 16.37], [0.0, 5.42, 16.37], [5.08, 9.81, 16.37], [5.08, 4.73, 16.37], [0.0, 0.34, 16.37], [3.96, 6.28, 17.34], [9.04, 8.95, 17.34], [1.11, 3.87, 17.34], [6.19, 1.2, 17.34], [8.58, 6.19, 17.7], [6.64, 3.96, 17.7], [1.57, 1.11, 17.7], [3.51, 9.04, 17.7], [8.95, 1.57, 17.79], [1.2, 6.64, 17.79], [3.87, 3.51, 17.79], [6.28, 8.58, 17.79], [7.61, 0.0, 18.56], [2.54, 5.08, 18.56], [4.73, 7.61, 18.9], [5.42, 2.54, 18.9], [0.34, 2.54, 18.9], [9.81, 7.61, 18.9], [2.54, 0.0, 19.24], [7.61, 5.08, 19.24], [1.2, 8.58, 20.01], [8.95, 3.51, 20.01], [6.28, 6.64, 20.01], [3.87, 1.57, 20.01], [1.57, 3.96, 20.1], [3.51, 6.19, 20.1], [8.58, 9.04, 20.1], [6.64, 1.11, 20.1], [6.19, 3.87, 20.47], [1.11, 1.2, 20.47], [9.04, 6.28, 20.47], [3.96, 8.95, 20.47], [7.61, 7.61, 21.44], [7.61, 2.54, 21.44], [2.54, 2.54, 21.44], [2.54, 7.61, 21.44], [5.08, 0.34, 21.44], [0.0, 4.73, 21.44], [0.0, 9.81, 21.44], [5.08, 5.42, 21.44], [9.04, 1.2, 22.41], [3.96, 3.87, 22.41], [6.19, 8.95, 22.41], [1.11, 6.28, 22.41], [3.51, 1.11, 22.78], [1.57, 9.04, 22.78], [6.64, 6.19, 22.78], [8.58, 3.96, 22.78], [3.87, 6.64, 22.87], [6.28, 1.57, 22.87], [8.95, 8.58, 22.87], [1.2, 3.51, 22.87], [2.53, 5.08, 23.63], [7.6, -0.0, 23.64], [9.8, 2.55, 23.95], [0.34, 7.63, 23.99], [5.42, 7.59, 23.99], [4.74, 2.53, 23.96], [7.61, 5.1, 24.33], [2.58, 10.11, 24.3], [6.27, 3.54, 25.05], [3.89, 8.55, 25.09], [1.2, 1.52, 24.92], [8.93, 6.71, 25.28], [6.66, 9.01, 25.22], [8.57, 1.11, 25.17], [3.51, 3.93, 25.11], [1.53, 6.2, 25.13], [1.12, 8.93, 25.53], [6.22, 6.28, 25.61], [4.03, 1.15, 25.51], [9.01, 3.93, 25.52], [2.51, 2.49, 26.35], [2.54, 7.61, 26.53], [7.57, 7.65, 26.63], [7.58, 2.57, 26.46], [0.04, 5.45, 26.49], [5.07, 9.73, 26.54], [5.03, 4.71, 26.52], [0.04, 0.37, 26.44], [3.76, 6.13, 27.29], [9.12, 8.97, 27.59], [1.15, 3.92, 27.28], [6.27, 1.09, 27.43], [6.45, 3.74, 27.89], [1.56, 1.15, 27.65], [3.52, 9.06, 27.81], [8.96, 1.73, 27.84], [1.09, 6.75, 27.96], [3.75, 3.4, 27.84], [6.45, 8.61, 28.14], [7.77, 0.13, 28.62], [2.49, 5.09, 28.59], [5.1, 2.25, 28.84], [0.51, 2.55, 28.84], [1.45, 3.98, 30.01], [7.88, 1.02, 52.92], [4.02, 2.25, 52.92], [6.7, 8.69, 51.88], [6.5, 3.42, 51.88], [5.18, 6.09, 51.45], [9.11, 4.95, 51.46], [6.64, 2.3, 49.31], [2.74, 3.48, 49.31], [9.16, 5.98, 48.64], [4.15, 6.04, 48.64], [6.63, 4.64, 47.83], [0.41, 3.49, 47.83], [8.02, 0.96, 45.91], [4.09, 2.1, 45.91], [6.63, 8.57, 45.13], [6.63, 3.5, 45.12], [5.24, 6.03, 44.34], [9.16, 4.88, 44.34], [6.63, 2.35, 42.42], [2.7, 3.49, 42.43], [9.17, 6.03, 41.64], [4.09, 6.02, 41.64], [6.63, 4.64, 40.86], [0.41, 3.49, 40.86], [8.02, 0.96, 38.94], [4.09, 2.1, 38.94], [6.63, 8.57, 38.16], [6.63, 3.5, 38.16], [5.24, 6.03, 37.38], [9.16, 4.88, 37.37], [6.63, 2.35, 35.46], [2.7, 3.49, 35.46], [9.21, 6.08, 34.78], [4.1, 6.14, 34.68], [6.72, 4.73, 33.98], [0.34, 3.49, 33.95], [7.93, 1.0, 31.31], [4.42, 2.09, 31.85], [6.06, 8.09, 29.98], [6.74, 3.78, 31.35], [4.78, 5.74, 30.43], [7.96, 5.23, 29.07], [2.8, 6.1, 52.92], [9.1, 7.32, 52.92], [1.62, 3.62, 51.88], [1.43, 8.5, 51.88], [0.1, 1.01, 51.45], [4.03, 10.02, 51.46], [1.57, 7.38, 49.31], [7.82, 8.56, 49.31], [4.09, 0.9, 48.64], [9.22, 0.96, 48.64], [1.56, 9.71, 47.83], [5.48, 8.56, 47.83], [2.95, 6.03, 45.91], [9.17, 7.17, 45.91], [1.55, 3.5, 45.13], [1.55, 8.57, 45.12], [0.16, 0.95, 44.34], [4.09, 9.96, 44.34], [1.56, 7.43, 42.42], [7.77, 8.56, 42.43], [4.1, 0.95, 41.64], [9.17, 0.95, 41.64], [1.56, 9.71, 40.86], [5.48, 8.56, 40.86], [2.95, 6.03, 38.94], [9.17, 7.17, 38.94], [1.55, 3.5, 38.16], [1.55, 8.57, 38.16], [0.16, 0.95, 37.38], [4.09, 9.96, 37.37], [1.56, 7.43, 35.46], [7.77, 8.56, 35.46], [4.06, 0.85, 34.63], [9.21, 0.89, 34.8], [1.48, 9.69, 33.85], [5.52, 8.54, 33.81], [2.78, 6.51, 32.18], [8.66, 7.2, 31.06], [2.12, 3.8, 31.76], [0.11, 8.09, 28.96], [0.58, 0.43, 30.7], [3.74, 9.99, 29.62]], "largest_force_eV_per_A": 0.03}, "notes_on_the_results": {"warnings": ["Alone, the slab of In₂O₃ has states deep in its gap, as a face that isn't fully reconstructed does. Its bare levels, the dipole and the work may therefore be far from a real surface's, and so may the line-up where the crystals hardly bond.", "In r²SCAN's narrower gaps the two crystals' bands overlap, so charge that passes between them may make the offsets too small.", "The joined cell has rearranged, moving an atom of Mg in MgTe₂ by 2.7 Å, and another search could end elsewhere.", "The crystals have begun to react or mix, and the values include that. These atoms have lost at least half of their shortest bonds to their own crystal, and are bonded to the other: 1 Te of MgTe₂ (from Mg to In).", "Alone, the slab of In₂O₃ has rearranged, moving an atom of O by 2.9 Å. Its bare levels are that slab's, and the work is measured against it.", "The method joins the film to the table's slab again only where under 0.5 J/m² of work is left, so this joined cell is the search's own, and may not be the lowest. A lower one would have a higher work, and could have another line-up and dipole.", "The comparison with measurements had each search's own bare slabs and joined cell, so it doesn't test a work that is found this way."]}, "run_times": ["structure search with the learned potential PET-MAD and D3 (244 atoms): 871 s on 16 vCPUs (Intel Xeon).", "r²SCAN+rVV10 potentials and edges of a bulk crystal in our DFT code, 2 runs (12 to 40 atoms): 6 to 42 s each on 16 vCPUs (AMD EPYC, Intel Xeon).", "HSE06 band edges of a bulk crystal in our DFT code (40 atoms): 15 s on 60 vCPUs (AMD EPYC).", "HSE06 band edges of a bulk crystal in our DFT code (12 atoms): 18 s on 16 vCPUs (AMD EPYC).", "r²SCAN+rVV10 relaxation of a slab in our DFT code, 5 runs (84 to 244 atoms): 76 to 1,047 s each on 16 vCPUs (Intel Xeon).", "r²SCAN+rVV10 single point of a slab in our DFT code, 5 runs (84 to 244 atoms): 63 to 367 s each on 16 vCPUs (AMD EPYC, Intel Xeon).", "r²SCAN+rVV10 single point of the table's slab in our DFT code (160 atoms): 185 s on 16 vCPUs (Intel Xeon).", "HSE06 band edges of In₂O₃, at listed points and over the zone, in our DFT code (40 atoms): 23 s on 16 vCPUs (Intel Xeon).", "HSE06 band edges of MgTe₂, at listed points and over the zone, in our DFT code (12 atoms): 14 s on 16 vCPUs (AMD EPYC)."]}